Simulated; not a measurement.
{"material": "amorphous Sb₂₄Ge₂₁Si₁₃Te₄₂", "family": "chalcogenide glasses", "design": {"Ge": 21, "As": 0, "Sb": 24, "Si": 13, "Ga": 0, "chalcogens": {"Te": 100}}, "nominal_atomic_percent": {"Sb": 24, "Ge": 21, "Si": 13, "Te": 42.0}, "method": "One small cell of this glass, which a learned potential quenched from the melt. r²SCAN-D3 in the DFT code relaxed the atoms without spin, in a cell whose volume the potential had set, and HSE06 was run on the result. A gap lies between a cell's highest filled and lowest empty levels at Γ. The gap without tail states leaves about four orbitals per hundred atoms out of each band. The formation energy is from the elements' crystals, with no correction. The quench is many orders of magnitude faster than any real melt's, and the glass has no hydrogen or pores, so a deposited film may be denser or lighter. This composition may crystallise or unmix when it is really melted. In tests r²SCAN-D3 lowered the potential's resting cells by 20 to 75 meV/atom, so the potential's structures are approximate.", "check_against_measurements": "None of these values has been checked against measurements.", "atoms_in_the_cell": {"Ge": 17, "Sb": 20, "Si": 11, "Te": 34}, "shows_crystalline_order": false, "formation_energy_ev_per_atom": 0.075, "r2scan_gap_ev": 0.558, "r2scan_gap_without_tail_states_ev": 1.037, "hse06_gap_ev": 0.775, "hse06_gap_without_tail_states_ev": 1.321, "relaxation": {"converged": true, "steps": 18, "energy_change_ev": -2.109, "largest_force_left_ev_per_angstrom": 0.047}, "structure_from_the_learned_potential": {"cubic_cell_side_angstrom": 13.829, "positions_angstrom": {"Ge": [[9.397, 10.449, 8.349], [11.293, 6.325, 7.226], [11.807, 2.63, 7.143], [13.074, 5.626, 5.501], [1.165, 5.828, 2.145], [7.543, 2.565, 8.815], [0.948, 7.382, 8.529], [6.145, 12.905, 10.478], [6.033, 9.411, 11.199], [12.872, 5.903, 9.12], [6.539, 4.176, 12.485], [13.353, 3.466, 8.889], [4.94, 2.533, 8.202], [8.744, 6.285, 10.649], [12.959, 1.819, 10.862], [3.694, 6.234, 12.982], [3.016, 8.334, 9.479]], "Sb": [[1.495, 11.554, 7.452], [2.358, 10.831, 10.153], [5.735, 13.544, 1.584], [10.982, 0.098, 7.102], [13.577, 10.941, 2.873], [7.356, 7.521, 0.477], [1.769, 5.796, 6.474], [6.197, 13.064, 6.374], [0.273, 7.584, 12.521], [6.958, 1.731, 3.26], [4.441, 1.37, 13.426], [4.522, 7.118, 3.747], [7.694, 8.732, 5.506], [10.726, 12.369, 11.555], [4.704, 4.109, 0.607], [3.494, 13.464, 3.401], [13.59, 9.292, 7.046], [9.686, 3.772, 10.072], [9.07, 6.519, 4.188], [8.533, 9.02, 12.059]], "Si": [[13.024, 2.426, 2.045], [3.285, 10.244, 6.077], [4.598, 7.473, 11.097], [12.902, 11.349, 12.628], [4.728, 11.571, 4.754], [0.337, 13.077, 13.574], [10.167, 4.248, 7.582], [12.533, 0.45, 0.91], [12.511, 3.347, 5.006], [4.395, 8.8, 7.583], [0.151, 9.881, 11.142]], "Te": [[9.944, 10.468, 5.7], [12.457, 9.583, 0.573], [4.132, 0.14, 9.027], [8.684, 0.125, 8.763], [6.206, 10.285, 8.632], [1.951, 11.803, 1.231], [11.432, 12.82, 2.607], [5.975, 5.522, 10.143], [4.937, 1.663, 5.36], [8.749, 11.469, 13.434], [0.244, 4.029, 0.433], [9.446, 8.387, 2.136], [8.755, 5.178, 13.488], [9.009, 7.664, 8.169], [1.816, 5.327, 11.383], [8.07, 3.69, 6.378], [8.303, 13.397, 4.466], [6.78, 5.353, 3.036], [1.896, 3.308, 7.795], [0.547, 1.882, 4.105], [2.945, 4.626, 3.724], [12.868, 6.952, 3.268], [4.813, 11.377, 12.444], [2.601, 7.807, 0.96], [5.258, 6.672, 6.533], [10.834, 3.212, 3.093], [6.037, 10.01, 3.244], [1.398, 0.763, 11.89], [12.052, 9.684, 9.46], [11.757, 6.278, 11.434], [1.932, 8.77, 4.551], [6.911, 1.552, 12.025], [10.933, 1.144, 12.872], [12.776, 13.476, 9.273]]}}, "structure_relaxed_by_dft": {"cubic_cell_side_angstrom": 13.829, "positions_angstrom": {"Ge": [[9.071, 10.194, 8.625], [11.289, 6.147, 7.32], [11.818, 2.528, 7.278], [13.023, 5.54, 5.55], [1.23, 5.495, 2.169], [7.577, 2.472, 8.636], [0.978, 7.315, 8.312], [6.212, 13.288, 10.72], [5.949, 9.478, 11.307], [12.966, 5.879, 9.08], [6.732, 4.265, 12.487], [13.414, 3.408, 9.023], [4.98, 2.702, 8.301], [8.837, 6.367, 10.595], [12.806, 2.191, 11.213], [3.451, 6.076, 12.857], [2.915, 8.354, 9.435]], "Sb": [[1.444, 11.491, 7.105], [2.325, 10.97, 9.786], [5.224, 0.113, 1.569], [11.273, 13.791, 7.472], [13.604, 10.119, 2.508], [7.643, 7.545, 0.472], [1.781, 5.711, 6.336], [6.614, 12.807, 6.114], [0.292, 8.002, 11.935], [6.209, 1.971, 3.556], [4.221, 1.981, 13.382], [4.64, 6.965, 3.633], [7.222, 9.131, 5.391], [10.539, 12.623, 11.735], [4.976, 4.582, 0.648], [3.1, 13.175, 3.317], [13.688, 9.133, 6.654], [9.532, 3.71, 10.105], [9.033, 7.142, 4.385], [8.543, 9.16, 11.992]], "Si": [[13.242, 2.148, 2.228], [3.408, 10.226, 5.964], [4.501, 7.476, 11.127], [12.838, 11.485, 12.321], [4.8, 11.542, 4.565], [0.302, 12.938, 13.62], [10.111, 4.088, 7.637], [12.631, 0.099, 1.261], [12.523, 3.22, 5.146], [4.352, 8.762, 7.553], [13.766, 10.25, 10.571]], "Te": [[9.291, 10.978, 5.941], [12.336, 9.411, 13.754], [4.059, 0.615, 9.606], [8.757, 0.04, 8.79], [6.06, 10.3, 8.721], [1.968, 11.432, 1.125], [12.009, 12.371, 3.144], [6.071, 5.671, 10.146], [4.624, 1.185, 5.822], [8.699, 11.497, 13.563], [0.625, 3.576, 0.495], [9.689, 8.561, 2.062], [9.0, 5.224, 13.412], [9.011, 7.491, 7.978], [2.162, 4.832, 11.075], [7.997, 3.745, 6.34], [8.213, 0.051, 4.103], [7.149, 5.5, 3.154], [1.883, 3.245, 7.725], [0.674, 1.861, 4.401], [3.213, 4.432, 3.582], [12.906, 6.627, 3.18], [4.856, 11.538, 12.444], [2.31, 7.548, 0.918], [5.17, 6.583, 6.523], [11.013, 2.979, 3.13], [6.123, 10.11, 2.941], [1.344, 0.836, 12.161], [12.024, 10.208, 8.763], [11.875, 6.386, 11.369], [2.128, 8.682, 4.439], [6.988, 1.516, 12.644], [10.754, 0.906, 13.605], [12.98, 13.756, 9.732]]}}, "run_times": ["a learned potential's quench at 0.5 K/ps in LAMMPS, 4 melts to a run, 4 runs (400 atoms): 4,263 to 4,429 s each on 4 vCPUs (Intel Xeon).", "a learned potential's quench of 6 small cells in LAMMPS (81 atoms): 281 s on 4 vCPUs (AMD EPYC).", "r²SCAN-D3 relaxation, 6 runs (78 to 83 atoms): 95 to 276 s each on 16 vCPUs (AMD EPYC).", "r²SCAN-D3 single point, 6 runs (78 to 83 atoms): 9 to 15 s each on 16 vCPUs (AMD EPYC, Intel Xeon).", "HSE06 single point, 6 runs (78 to 83 atoms): 28 to 43 s each on 16 vCPUs (AMD EPYC, Intel Xeon)."]}